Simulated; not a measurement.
{"material": "I4₁/amd MoB(001) on I4/mmm Ca₄As₂O(001)", "family": "metals on semiconductors and insulators", "design": {"substrate": "Ca4As2O", "film": "MoB", "fit": 1}, "method": "One abrupt interface between two stoichiometric slabs in vacuum, at 0 K, with the film strained to the substrate. Indices are on the axes of each space group's standard setting. Each crystal was relaxed beforehand in r²SCAN+rVV10 in VASP. The learned potential PET-MAD ranked its faces and endings, and with D3 chose the arrangement, and but for magnetic metals and some other magnets set the film's thinning and inner displacements and each slab's far face, which DFT holds as they are. r²SCAN+rVV10 in our DFT code (PAW, 480 eV, dipole correction) relaxed up to 6 Å on each side of the interface, and the same atoms of each slab alone, for up to three pairs of endings. The values are those of the pair with the highest work of separation less the cost of its two cuts, which is the potential's less what the bare slabs gain in DFT. Band edges are those of the unstrained bulk crystals in HSE06, plus any spin–orbit shift from r²SCAN in VASP, lined up by the atoms' potentials in each slab's middle, and followed to the interface along any field there.", "check_against_measurements": {"summary": "The barriers were compared with published measurements on 249 pairs, whatever face was measured and with a pair's two barriers related by its measured gap, and were 0.45 eV off for electrons and 0.53 for holes (root mean square), with the largest misses on wide gaps. Their differences between two substrates under one metal beat predicting none, though for electrons only narrowly without the gaps of over 5 eV, but those between two metals on one substrate didn't: they were 0.44 eV off against 0.38, though 70% of those measured at 0.2 eV or more had the right sign. The works were compared with those of 62 pairs, mostly from liquid drops on ceramics or glass and then raised by 28% (the median by which the solid metals' calculated surface energies exceed their liquids' measured surface tensions), and were 0.76 J/m² too high on average, most of all on nitrides, SiC and diamond, and their differences were worse than predicting none (1.04 against 0.54 J/m²). The dipole is unchecked. Where two metals' barriers were calculated to differ by 0.65 eV or more, the measured difference was typically a third of that, so a ranking of metals is the calculation's, and may not hold in real contacts. The 25 electron barriers that were calculated at 0.6 eV or less, with 1.5 eV or more for holes, were 0.5 eV too low on average. About a fifth of the library was added after this comparison: most of its magnets, ordered alloys and semimetals, every crystal of over 24 atoms, and those with Pr, Nd or a noble gas. Eleven electron barriers with those metals, seven of them Cr's, were then 0.77 eV off, or 0.43 without Cr on BN, which was 2.2 eV too low. Three more were stopped unfinished.", "properties": {"electron barrier": {"bar": "missed, with an error in a change of substrate of 0.63 eV, against a bar of 0.40 and 1.31 for predicting no change", "least_change_taken_as_resolved": "0.65 eV"}, "hole barrier": {"bar": "missed, with an error in a change of substrate of 0.80 eV, against a bar of 0.40 and 1.71 for predicting no change", "least_change_taken_as_resolved": "0.8 eV"}}, "failed": {"a barrier's change between two metals on one substrate": "an error of 0.44 eV, against a bar of 0.40 and 0.38 for predicting no change", "work of separation": "an error in a change of 1.04 J/m², against a bar of 0.45 and 0.54 for predicting no change"}}, "known_limit": "Against measurements of liquid metals on crystals with a gap, this method's works of separation did worse than predicting no change. They are those of ideal, clean faces, and can be many times the measured ones, above all on diamond, SiC and nitrides. Our DFT code often warns that a k-mesh, which is shifted off Γ, lacks the crystal's symmetry. For 107 bulk crystals with that warning, the HSE06 gaps were within 0.1 eV of VASP's. Its effect on the slabs is untested.", "warnings": ["Nothing tests how far the two crystals would react in time, or whether this interface could be grown. Other faces, endings or oxygen contents can give very different values."], "substrate": {"formula": "Ca4As2O", "space_group": "I4/mmm", "lattice_lengths_A": [4.53, 4.53, 15.358], "face": "(001)", "cells_in_the_ending": 1, "outer_planes_before_relaxing": "Ca, As at 0.5 Å, Ca₂O at 2.6 Å", "on_the_relaxed_bare_face": "each element's outermost atom lies at a depth of 0.0 Å for Ca, 0.4 Å for As and 2.5 Å for O", "hse06_gap_eV": 1.86, "r2scan_rvv10_gap_without_spin_orbit_coupling_eV": 1.55, "spin_orbit_coupling_included": true, "bare_ionisation_energy_eV": 3.91, "bare_electron_affinity_eV": 2.05}, "film": {"formula": "MoB", "space_group": "I4_1/amd", "lattice_lengths_A": [3.115, 3.115, 16.951], "face": "(001)", "cells_in_the_ending": 1, "outer_planes_before_relaxing": "B, Mo at 0.7 Å, Mo at 2.5 Å", "on_the_relaxed_bare_face": "each element's outermost atom lies at a depth of 0.0 Å for B and 0.4 Å for Mo", "note": "The lattice lengths are the unstrained crystal's, and the bare levels the strained film's.", "bare_work_function_eV": 4.67}, "fit": "2 cells of MoB(001) on 1 of Ca₄As₂O(001), with [110] along [010], in 20.5 Å² and 45 atoms; the film is strained by +2.8% and +2.8% in the plane and −1.8% along its normal", "values": {"electron_barrier_eV": 0.97, "hole_barrier_eV": 0.88, "work_of_separation_J_per_m2": 1.34, "shortest_distance_across_A": 2.85, "interface_dipole_eV": 1.65}, "standard_errors": {}, "definitions": {"electron_barrier_eV": "The substrate's conduction edge less the Fermi level.", "hole_barrier_eV": "The Fermi level less the substrate's valence edge.", "work_of_separation_J_per_m2": "The energy to part the interface into two relaxed slabs, with the film still strained.", "shortest_distance_across_A": "The shortest distance between an atom of the substrate and one of the film.", "interface_dipole_eV": "How far joining raises the film's levels against the substrate's, from where a common vacuum level puts them."}, "search": ["the learned potential PET-MAD, with D3's dispersion, relaxed 32 placings, and has a work of separation of 1.47 J/m² for this one", "Ca₄As₂O ends, before relaxing and in one cell of its face, in Ca, As at 0.5 Å, Ca₂O at 2.6 Å", "MoB ends, before relaxing and in one cell of its face, in B, Mo at 0.7 Å, Mo at 2.5 Å"], "other_endings": [], "bonding": "shortest distance across 2.85 Å (Mo–Ca, the film's atom first); contacts within 1.17 times their covalent radii and 0.7 Å of both atoms' shortest: Mo–Ca 4.9 per nm² at 2.85 Å, Mo–As 4.9 per nm² at 2.87 Å", "structure": {"cell_A": [[4.53, 0.0, 0.0], [0.0, 4.53, 0.0], [0.0, 0.0, 48.0]], "symbols": "Ca As Ca Ca O As Ca Ca As Ca Ca O As Ca Ca As Ca Ca O As Ca B Mo Mo B B Mo Mo B B Mo Mo B B Mo Mo B B Mo Mo B B Mo Mo B", "substrate_atoms": 21, "positions_from_the_learned_potential_A": [[0.0, 0.0, 7.24], [2.26, 2.26, 7.64], [2.26, 0.0, 9.76], [4.53, 2.27, 9.76], [4.53, 4.53, 9.71], [2.27, 2.27, 11.86], [0.0, 0.0, 12.39], [2.27, 2.27, 14.8], [0.0, 0.0, 15.33], [0.0, 2.27, 17.43], [2.27, 0.0, 17.43], [2.27, 2.27, 17.43], [4.53, 4.53, 19.54], [2.27, 2.27, 20.07], [0.0, 0.0, 22.48], [2.27, 2.27, 23.01], [2.26, 0.0, 25.07], [0.0, 2.27, 25.07], [4.53, 4.53, 25.01], [2.27, 2.26, 27.17], [4.52, 0.01, 27.58], [2.29, 4.52, 40.76], [2.29, 2.25, 40.44], [2.29, 4.51, 38.56], [2.28, 2.25, 37.97], [3.42, 3.38, 36.88], [3.42, 1.12, 36.21], [3.42, 3.38, 34.46], [3.41, 1.12, 33.78], [0.02, 4.51, 32.75], [0.02, 2.25, 32.08], [0.02, 4.52, 30.4], [0.01, 2.25, 29.83], [0.02, 2.25, 40.76], [0.02, 4.52, 40.44], [0.02, 2.25, 38.56], [0.02, 4.51, 37.97], [1.15, 1.12, 36.88], [1.15, 3.38, 36.21], [1.15, 1.12, 34.46], [1.15, 3.38, 33.78], [2.28, 2.25, 32.73], [2.29, 4.52, 32.08], [2.28, 2.25, 29.97], [2.28, 4.52, 29.83]], "relaxed_positions_A": [[0.0, 0.0, 7.24], [2.26, 2.26, 7.64], [2.26, 0.0, 9.76], [4.53, 2.27, 9.76], [4.53, 4.53, 9.71], [2.27, 2.27, 11.86], [0.0, 0.0, 12.39], [2.27, 2.27, 14.8], [0.0, 0.0, 15.33], [0.0, 2.27, 17.43], [2.27, 0.0, 17.43], [2.27, 2.27, 17.43], [4.53, 4.53, 19.54], [2.27, 2.27, 20.07], [0.0, 0.0, 22.48], [2.27, 2.27, 23.01], [2.27, -0.0, 25.07], [0.0, 2.26, 25.07], [4.53, 4.53, 25.02], [2.27, 2.26, 27.17], [4.53, -0.0, 27.58], [2.28, 4.52, 40.81], [2.28, 2.25, 40.49], [2.28, 4.51, 38.61], [2.28, 2.25, 38.02], [3.41, 3.38, 36.93], [3.41, 1.12, 36.26], [3.41, 3.38, 34.51], [3.4, 1.13, 33.81], [0.02, 4.51, 32.79], [0.01, 2.25, 32.13], [0.01, 4.52, 30.42], [0.01, 2.25, 29.87], [0.02, 2.25, 40.81], [0.02, 4.52, 40.49], [0.02, 2.25, 38.61], [0.01, 4.51, 38.02], [1.15, 1.12, 36.93], [1.15, 3.38, 36.26], [1.15, 1.12, 34.51], [1.16, 3.37, 33.81], [2.28, 2.25, 32.76], [2.28, 4.51, 32.13], [2.28, 2.25, 30.03], [2.28, 4.52, 29.87]], "largest_force_eV_per_A": 0.03}, "run_times": ["structure search with the learned potential PET-MAD and D3 (45 atoms): 81 s on 16 vCPUs (Intel Xeon).", "r²SCAN+rVV10 potentials and edges of a bulk crystal in our DFT code (7 atoms): 5 s on 16 vCPUs (AMD EPYC).", "HSE06 band edges of a bulk crystal in our DFT code (7 atoms): 9 s on 16 vCPUs (AMD EPYC).", "r²SCAN+rVV10 relaxation of a slab in our DFT code, 3 runs (21 to 45 atoms): 31 to 91 s each on 16 vCPUs (AMD EPYC).", "r²SCAN+rVV10 single point of a slab in our DFT code, 3 runs (21 to 45 atoms): 9 to 102 s each on 16 vCPUs (AMD EPYC, Intel Xeon)."]}